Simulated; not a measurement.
{"series": "Local modes of Ca_Hf–N_O in monoclinic HfO₂, by charge", "what_changes": "the charge", "about": "These values are gathered from the members' own records, and the series may have further members that aren't given here. A pair of members is compared in the methods that have both. The methods disagree on it if two put it in opposite orders, each by more than any stated margin, and it's otherwise too close to tell if one is within that margin. Signs are counted likewise. A percentage is null where the mean size is within the margin. Agreement between methods doesn't show that they're right.", "quantities": [{"quantity": "the harmonic wavenumber of the highest local vibrational mode of the defect's light atoms and their neighbours, in cm⁻¹", "methods_and_checks": ["Plane-wave PAW DFT in VASP, by finite displacements, in cells of 64 to 224 sites. Each method relaxes the defect itself, on one fixed lattice. A mode counts as local only outside the host's phonon bands, so a defect with none may still vibrate faster than one whose mode lies in a gap between them. Another method's value is for the mode that is highest in r²SCAN, though it may not be that method's own highest. It's r²SCAN's value times their ratio, which may be from a smaller cell or fewer k-points. A small v is a vacancy. For modes of heavier atoms, r²SCAN passed a check against 45 measured lines in semiconductors, with none in an oxide. It found no mode for one. Its harmonic values of the rest were 2.0% off on average and 9% at worst, and its changes between defects in one host were 8% off, with the right sign in 269 of the 270 that were over 3%. HSE06 was about 2% off, and PBEsol and RPBE 3 to 4% too low."], "members": [{"member": "0", "note": "In r²SCAN it lies 23% above the host's phonon bands. The light atom with the largest share is N (49%), which is nearest to O at 1.38 Å and Hf at 2.28 Å.", "r²SCAN": 1013.0, "HSE06": 1100.0, "PBEsol": 1036.0, "RPBE": 993.0}, {"member": "+1", "note": "In r²SCAN it lies 67% above the host's phonon bands. The light atom with the largest share is N (55%), which is nearest to O at 1.27 Å and Hf at 2.29 Å.", "r²SCAN": 1373.0, "HSE06": 1483.0, "PBEsol": 1359.0, "RPBE": 1329.0}, {"member": "+2", "note": "In r²SCAN it lies 31% above the host's phonon bands. The light atom with the largest share is N (59%), which is nearest to O at 1.35 Å and O at 1.38 Å.", "r²SCAN": 1072.0, "HSE06": 1152.0, "PBEsol": 1050.0, "RPBE": 1031.0}, {"member": "+3", "note": "In r²SCAN it lies 21% above the host's phonon bands. The light atom with the largest share is N (67%), which is nearest to O at 1.39 Å and O at 1.42 Å. Its form may be metastable in r²SCAN.", "r²SCAN": 993.0, "HSE06": 1041.0, "PBEsol": 974.0, "RPBE": 966.0}], "agreement": {"margin": 10.0, "all methods": {"on_each_member's_sign": {"agree": 4, "disagree": 0}, "on_each_pair's_order": {"agree": 6, "disagree": 0}}, "HSE06 against r²SCAN": {"on_each_member's_sign": {"agree": 4, "disagree": 0}, "on_each_pair's_order": {"agree": 6, "disagree": 0}, "mean_difference": 81.2, "mean_absolute_difference_as_percent_of_the_mean_size": 7.3, "mean_absolute_difference_in_changes_between_members_as_percent_of_their_mean_size": 16.1}, "PBEsol against r²SCAN": {"on_each_member's_sign": {"agree": 4, "disagree": 0}, "on_each_pair's_order": {"agree": 6, "disagree": 0}, "mean_difference": -8.0, "mean_absolute_difference_as_percent_of_the_mean_size": 1.8, "mean_absolute_difference_in_changes_between_members_as_percent_of_their_mean_size": 11.7}, "RPBE against r²SCAN": {"on_each_member's_sign": {"agree": 4, "disagree": 0}, "on_each_pair's_order": {"agree": 6, "disagree": 0}, "mean_difference": -33.0, "mean_absolute_difference_as_percent_of_the_mean_size": 3.0, "mean_absolute_difference_in_changes_between_members_as_percent_of_their_mean_size": 7.2}}}]}